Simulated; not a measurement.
{"series": "The 180° wall on (10-10), the zigzag inversion boundary IDB*, in AlN, with In in place of Al, neutral, at (0.333, 0.667, 0) of the non-polar parent's cell", "what_changes": "the cell's width", "about": "These values are gathered from the members' own records, and the series may have further members that aren't given here. A pair of members is compared in the methods that have both. The methods disagree on it if two put it in opposite orders, each by more than any stated margin, and it's otherwise too close to tell if one is within that margin. Signs are counted likewise. A percentage is null where the mean size is within the margin. Agreement between methods doesn't show that they're right.", "quantities": [{"quantity": "the defect's binding energy to the wall, in eV", "methods_and_checks": ["Plane-wave PAW DFT at 0 K in the DFT code. The structures are r²SCAN+rVV10's, and the other methods are single points on those, scaled to their own lattices. No measured binding energy was found. In cells of 1.5 to 2.25 times the area, those of 54 cases in wurtzites changed on average by 7% of their mean size (one more took another form), three in PbTiO₃ by 27% and nine in HfO₂ by 23%."], "members": [{"member": "one defect to 93 Å²", "r²SCAN+rVV10": 0.007, "r²SCAN": 0.008, "PBEsol": 0.002, "LDA": 0.002, "HSE06": 0.006}, {"member": "one defect to 185 Å²", "r²SCAN+rVV10": 0.01, "r²SCAN": 0.011, "PBEsol": 0.006, "LDA": 0.005, "HSE06": 0.009}], "agreement": {"margin": 0.02, "all methods": {"on_each_member's_sign": {"agree": 0, "disagree": 0, "too_close_to_tell": 2}, "on_each_pair's_order": {"agree": 0, "disagree": 0, "too_close_to_tell": 1}}, "r²SCAN against r²SCAN+rVV10": {"on_each_member's_sign": {"agree": 0, "disagree": 0, "too_close_to_tell": 2}, "on_each_pair's_order": {"agree": 0, "disagree": 0, "too_close_to_tell": 1}, "mean_difference": 0.001, "mean_absolute_difference_as_percent_of_the_mean_size": null, "mean_absolute_difference_in_changes_between_members_as_percent_of_their_mean_size": null}, "PBEsol against r²SCAN+rVV10": {"on_each_member's_sign": {"agree": 0, "disagree": 0, "too_close_to_tell": 2}, "on_each_pair's_order": {"agree": 0, "disagree": 0, "too_close_to_tell": 1}, "mean_difference": -0.0045, "mean_absolute_difference_as_percent_of_the_mean_size": null, "mean_absolute_difference_in_changes_between_members_as_percent_of_their_mean_size": null}, "LDA against r²SCAN+rVV10": {"on_each_member's_sign": {"agree": 0, "disagree": 0, "too_close_to_tell": 2}, "on_each_pair's_order": {"agree": 0, "disagree": 0, "too_close_to_tell": 1}, "mean_difference": -0.005, "mean_absolute_difference_as_percent_of_the_mean_size": null, "mean_absolute_difference_in_changes_between_members_as_percent_of_their_mean_size": null}, "HSE06 against r²SCAN+rVV10": {"on_each_member's_sign": {"agree": 0, "disagree": 0, "too_close_to_tell": 2}, "on_each_pair's_order": {"agree": 0, "disagree": 0, "too_close_to_tell": 1}, "mean_difference": -0.001, "mean_absolute_difference_as_percent_of_the_mean_size": null, "mean_absolute_difference_in_changes_between_members_as_percent_of_their_mean_size": null}}}, {"quantity": "the barrier of the step through the defect, as the mean of its two directions, less the clean wall's, in eV", "methods_and_checks": ["Plane-wave PAW DFT at 0 K in the DFT code. The structures are r²SCAN+rVV10's, and the other methods are single points on those, scaled to their own lattices. These barriers are for a periodic cell, and none has been checked against a measurement. In AlN eight defects' effects on one changed by 100% of their mean size, on average, in a cell of twice the area. The wall was held flat, so that all the rows of atoms in one plane reverse together. A wall that moves row by row meets lower barriers."], "members": [{"member": "one defect to 93 Å²", "r²SCAN+rVV10": 0.271, "r²SCAN": 0.277, "PBEsol": 0.242, "LDA": 0.247, "HSE06": 0.27}, {"member": "one defect to 185 Å²", "r²SCAN+rVV10": 0.152, "r²SCAN": 0.156, "PBEsol": 0.13, "LDA": 0.133, "HSE06": 0.151}], "agreement": {"margin": 0.02, "all methods": {"on_each_member's_sign": {"agree": 2, "disagree": 0}, "on_each_pair's_order": {"agree": 1, "disagree": 0}}, "r²SCAN against r²SCAN+rVV10": {"on_each_member's_sign": {"agree": 2, "disagree": 0}, "on_each_pair's_order": {"agree": 1, "disagree": 0}, "mean_difference": 0.005, "mean_absolute_difference_as_percent_of_the_mean_size": 2.4, "mean_absolute_difference_in_changes_between_members_as_percent_of_their_mean_size": 1.7}, "PBEsol against r²SCAN+rVV10": {"on_each_member's_sign": {"agree": 2, "disagree": 0}, "on_each_pair's_order": {"agree": 1, "disagree": 0}, "mean_difference": -0.0255, "mean_absolute_difference_as_percent_of_the_mean_size": 12.1, "mean_absolute_difference_in_changes_between_members_as_percent_of_their_mean_size": 5.9}, "LDA against r²SCAN+rVV10": {"on_each_member's_sign": {"agree": 2, "disagree": 0}, "on_each_pair's_order": {"agree": 1, "disagree": 0}, "mean_difference": -0.0215, "mean_absolute_difference_as_percent_of_the_mean_size": 10.2, "mean_absolute_difference_in_changes_between_members_as_percent_of_their_mean_size": 4.2}, "HSE06 against r²SCAN+rVV10": {"on_each_member's_sign": {"agree": 2, "disagree": 0}, "on_each_pair's_order": {"agree": 1, "disagree": 0}, "mean_difference": -0.001, "mean_absolute_difference_as_percent_of_the_mean_size": 0.5, "mean_absolute_difference_in_changes_between_members_as_percent_of_their_mean_size": 0.0}}}, {"quantity": "the highest climb to pass the defect, in the harder direction, less the clean wall's barrier, in eV", "methods_and_checks": ["Plane-wave PAW DFT at 0 K in the DFT code. The structures are r²SCAN+rVV10's, and the other methods are single points on those, scaled to their own lattices. These barriers are for a periodic cell, and none has been checked against a measurement. In AlN eight defects' effects on one changed by 100% of their mean size, on average, in a cell of twice the area. The wall was held flat, so that all the rows of atoms in one plane reverse together. A wall that moves row by row meets lower barriers."], "members": [{"member": "one defect to 93 Å²", "r²SCAN+rVV10": 0.402, "r²SCAN": 0.409, "PBEsol": 0.354, "LDA": 0.364, "HSE06": 0.394}, {"member": "one defect to 185 Å²", "r²SCAN+rVV10": 0.284, "r²SCAN": 0.289, "PBEsol": 0.244, "LDA": 0.252, "HSE06": 0.276}], "agreement": {"margin": 0.02, "all methods": {"on_each_member's_sign": {"agree": 2, "disagree": 0}, "on_each_pair's_order": {"agree": 1, "disagree": 0}}, "r²SCAN against r²SCAN+rVV10": {"on_each_member's_sign": {"agree": 2, "disagree": 0}, "on_each_pair's_order": {"agree": 1, "disagree": 0}, "mean_difference": 0.006, "mean_absolute_difference_as_percent_of_the_mean_size": 1.7, "mean_absolute_difference_in_changes_between_members_as_percent_of_their_mean_size": 1.7}, "PBEsol against r²SCAN+rVV10": {"on_each_member's_sign": {"agree": 2, "disagree": 0}, "on_each_pair's_order": {"agree": 1, "disagree": 0}, "mean_difference": -0.044, "mean_absolute_difference_as_percent_of_the_mean_size": 12.8, "mean_absolute_difference_in_changes_between_members_as_percent_of_their_mean_size": 6.8}, "LDA against r²SCAN+rVV10": {"on_each_member's_sign": {"agree": 2, "disagree": 0}, "on_each_pair's_order": {"agree": 1, "disagree": 0}, "mean_difference": -0.035, "mean_absolute_difference_as_percent_of_the_mean_size": 10.2, "mean_absolute_difference_in_changes_between_members_as_percent_of_their_mean_size": 5.1}, "HSE06 against r²SCAN+rVV10": {"on_each_member's_sign": {"agree": 2, "disagree": 0}, "on_each_pair's_order": {"agree": 1, "disagree": 0}, "mean_difference": -0.008, "mean_absolute_difference_as_percent_of_the_mean_size": 2.3, "mean_absolute_difference_in_changes_between_members_as_percent_of_their_mean_size": 0.0}}}]}